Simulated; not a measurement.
{"formula": "LaY2Pd2Al7", "space_group": "R-3m", "property": "Bader charges", "method": {"name": "r²SCAN, with Bader's analysis of the density", "program": "our DFT code", "known_error": "In our tests on over 100 crystals, our DFT code's and VASP's mean charges of an element differed by 0.01 e in the median, and by about 0.3 e at most, in perchlorates, where our DFT code's match a calculation with all the electrons."}, "notes": ["Sites are numbered by element in the order of the structure's list, and are given only where an element's atoms differ by 0.05 e or more.", "A Bader charge is not an oxidation state: in a salt it's usually smaller, and in an alloy it also counts how the atoms share the space.", "Our own script averages the atoms' charges, and gives any maximum of the density on a bond between two like atoms of a non-metal or metalloid to those atoms.", "Electrons between the atoms, as in an electride, count as an atom's unless the density has a maximum there."], "structure": {"cell": {"a": 5.553, "c": 26.108}, "sites": [["La", "3a", 0, 0, 0], ["Y", "6c", 0, 0, 0.1438], ["Pd", "6c", 0, 0, 0.336], ["Al", "3b", 0, 0, 0.5], ["Al", "18h", 0.1632, 0.8368, 0.2533]], "relaxed_in": "r²SCAN", "starting_structure": "a guess, made by putting other elements into another crystal's structure, and relaxing or resizing it with learned potentials"}, "values": {"mean_charges_e": {"La": 1.47, "Y": 1.43, "Pd": -2.12, "Al": -0.01}, "charges_of_unlike_sites_e": {"Al1": -0.59, "Al2": 0.09}, "mean_basin_volumes_Å3": {"La": 21.7, "Y": 17.1, "Pd": 25.5, "Al": 17.9}}, "ground_state": {"method": "r²SCAN", "program": "our DFT code", "energy_above_hull_meV_per_atom": 0, "magnetic_order": "none"}, "run_times": {"this_property": ["Our DFT code, r²SCAN single point with Bader charges (12 atoms, 392 k-points): 37 s on 4 vCPUs (AMD EPYC)."]}}